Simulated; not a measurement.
{"material": "Fm-3m Xe(100) on Pnma Sb₂Se₃(100)", "family": "junctions of semiconductors and insulators", "design": {"substrate": "Sb2Se3", "film": "Xe", "fit": 1}, "method": "One abrupt interface between two stoichiometric slabs in vacuum, at 0 K, with the film strained to the substrate. Indices are on the axes of each space group's standard setting. Each crystal was relaxed beforehand in r²SCAN+rVV10 in VASP. The learned potential PET-MAD ranked its faces and endings, and with D3 chose the arrangement, and but for magnetic metals and some other magnets set the film's thinning and inner displacements and each slab's far face, which DFT holds as they are. r²SCAN+rVV10 in our DFT code (PAW, 480 eV, dipole correction) relaxed up to 6 Å on each side of the interface, and the same atoms of each slab alone, for up to three pairs of endings. The values are those of the pair with the highest work of separation less the cost of its two cuts, which is the potential's less what the bare slabs gain in DFT. Band edges are those of the unstrained bulk crystals in HSE06, plus any spin–orbit shift from r²SCAN in VASP, lined up by the atoms' potentials in each slab's middle, and followed to the interface along any field there.", "check_against_measurements": {"summary": "The valence offsets were compared with published measurements on 103 pairs, whatever face was measured, and the conduction offsets on 40, many of them derived from measured gaps. They were 0.91 and 0.93 eV off (root mean square). Half of the valence offsets were within 0.38 eV, but 19 missed by over 1 eV, and the worst by 3.9 eV. Sorted afterwards, those with a face that is said to be made neutral by a partly filled plane, or with a warning of a field, did no better than predicting no change, and those with a gap of over 6 eV were about 1.2 eV off. The work and the dipole are unchecked. About a fifth of the library was added after this comparison: most of its magnets, ordered alloys and semimetals, every crystal of over 24 atoms, and those with Pr, Nd or a noble gas.", "properties": {"valence offset": {"bar": "missed, with a mean error in a change of 0.92 eV, against a bar of 0.35 and 1.76 for predicting no change", "least_change_taken_as_resolved": "0.95 eV"}, "conduction offset": {"bar": "missed, with a mean error in a change of 0.70 eV, against a bar of 0.35 and 1.42 for predicting no change", "least_change_taken_as_resolved": "0.95 eV"}}}, "known_limit": "Our DFT code often warns that a k-mesh, which is shifted off Γ, lacks the crystal's symmetry. For 107 bulk crystals with that warning, the HSE06 gaps were within 0.1 eV of VASP's. Its effect on the slabs is untested.", "warnings": ["Nothing tests how far the two crystals would react in time, or whether this interface could be grown. Other faces, endings or oxygen contents can give very different values."], "caution": "Some of these results are doubtful; see the notes after them.", "substrate": {"formula": "Sb2Se3", "space_group": "Pnma", "lattice_lengths_A": [11.993, 3.991, 11.636], "face": "(100)", "cells_in_the_ending": 1, "outer_planes_before_relaxing": "Se, SbSe at 0.9 Å, SbSe at 2.0 Å, SbSe at 3.0 Å", "on_the_relaxed_bare_face": "each element's outermost atom lies at a depth of 0.0 Å for Se and 0.9 Å for Sb", "hse06_gap_eV": 1.34, "r2scan_rvv10_gap_without_spin_orbit_coupling_eV": 1.12, "spin_orbit_coupling_included": true, "bare_ionisation_energy_eV": 5.47, "bare_electron_affinity_eV": 4.13}, "film": {"formula": "Xe", "space_group": "Fm-3m", "lattice_lengths_A": [6.121, 6.121, 6.121], "face": "(100)", "cells_in_the_ending": 1, "outer_planes_before_relaxing": "Xe, Xe at 3.1 Å", "note": "The lattice lengths are the unstrained crystal's, and the bare levels the strained film's.", "hse06_gap_eV": 6.97, "r2scan_rvv10_gap_without_spin_orbit_coupling_eV": 6.83, "spin_orbit_coupling_included": true, "bare_ionisation_energy_eV": 7.95, "bare_electron_affinity_eV": 0.98}, "fit": "8 cells of Xe(100) on 3 of Sb₂Se₃(100), with [010] along [001], in 139.3 Å² and 168 atoms; the film is strained by −2.2% and −5.0% in the plane and +4.5% along its normal", "values": {"valence_offset_eV": -2.6, "conduction_offset_eV": 3.03, "work_of_separation_J_per_m2": 0.14, "shortest_distance_across_A": 3.88, "interface_dipole_eV": -0.13, "alignment": "straddling (type I), with the lower conduction edge in Sb₂Se₃ and the higher valence edge in Sb₂Se₃"}, "standard_errors": {}, "definitions": {"valence_offset_eV": "The film's valence edge less the substrate's.", "conduction_offset_eV": "The film's conduction edge less the substrate's.", "work_of_separation_J_per_m2": "The energy to part the interface into two relaxed slabs, with the film still strained.", "shortest_distance_across_A": "The shortest distance between an atom of the substrate and one of the film.", "interface_dipole_eV": "How far joining raises the film's levels against the substrate's, from where a common vacuum level puts them."}, "search": ["the learned potential PET-MAD, with D3's dispersion, relaxed 32 placings, and has a work of separation of 0.12 J/m² for this one", "Sb₂Se₃ ends, before relaxing and in one cell of its face, in Se, SbSe at 0.9 Å, SbSe at 2.0 Å, SbSe at 3.0 Å"], "other_endings": [], "bonding": "shortest distance across 3.88 Å (Xe–Se, the film's atom first); contacts within 1.17 times their covalent radii and 0.7 Å of both atoms' shortest: none", "structure": {"cell_A": [[0.0, 11.636, 0.0], [-11.974, 0.0, 0.0], [0.0, 0.0, 56.0]], "symbols": "Se Sb Se Se Sb Sb Se Se Sb Se Se Sb Se Se Sb Sb Se Se Sb Se Se Sb Se Se Sb Sb Se Se Sb Se Se Sb Se Se Sb Sb Se Se Sb Se Se Sb Se Se Sb Sb Se Se Sb Se Se Sb Se Se Sb Sb Se Se Sb Se Se Sb Se Se Sb Sb Se Se Sb Se Se Sb Se Se Sb Sb Se Se Sb Se Se Sb Se Se Sb Sb Se Se Sb Se Se Sb Se Se Sb Sb Se Se Sb Se Se Sb Se Se Sb Sb Se Se Sb Se Se Sb Se Se Sb Sb Se Se Sb Se Xe Xe Xe Xe Xe Xe Xe Xe Xe Xe Xe Xe Xe Xe Xe Xe Xe Xe Xe Xe Xe Xe Xe Xe Xe Xe Xe Xe Xe Xe Xe Xe Xe Xe Xe Xe Xe Xe Xe Xe Xe Xe Xe Xe Xe Xe Xe Xe", "substrate_atoms": 120, "positions_from_the_learned_potential_A": [[-6.99, 2.22, 6.61], [-5.0, 0.53, 7.49], [-5.0, 5.28, 7.43], [-6.99, 10.08, 8.61], [-6.99, 4.04, 8.67], [-4.99, 7.88, 9.59], [-4.99, 1.49, 9.86], [-6.99, 6.42, 10.69], [-6.99, 11.21, 10.94], [-4.99, 9.39, 11.76], [-6.99, 3.57, 12.72], [-4.99, 5.38, 13.5], [-4.99, 0.63, 13.71], [-6.99, 7.3, 14.6], [-6.99, 2.0, 14.88], [-4.99, 9.64, 15.6], [-4.99, 4.33, 15.88], [-6.99, 11.0, 16.77], [-6.99, 6.26, 16.98], [-4.99, 8.07, 17.76], [-6.99, 2.25, 18.71], [-4.99, 0.44, 19.49], [-4.99, 5.18, 19.7], [-6.99, 10.15, 20.59], [-6.99, 3.82, 20.87], [-4.99, 7.81, 21.59], [-4.99, 1.49, 21.87], [-6.99, 6.45, 22.76], [-6.99, 11.2, 22.98], [-4.99, 9.39, 23.76], [-6.97, 3.57, 24.68], [-4.97, 5.4, 25.49], [-4.97, 0.6, 25.76], [-6.98, 7.3, 26.56], [-6.97, 2.06, 26.85], [-4.98, 9.84, 27.75], [-4.97, 4.28, 27.82], [-6.98, 11.09, 28.99], [-6.98, 6.29, 28.92], [-5.01, 8.01, 29.79], [-3.0, 2.22, 6.61], [-1.01, 0.53, 7.49], [-1.0, 5.28, 7.43], [-2.99, 10.08, 8.61], [-3.0, 4.04, 8.67], [-1.0, 7.88, 9.59], [-1.0, 1.49, 9.86], [-3.0, 6.42, 10.69], [-3.0, 11.21, 10.94], [-1.0, 9.39, 11.76], [-2.99, 3.57, 12.72], [-1.0, 5.38, 13.5], [-1.0, 0.63, 13.71], [-2.99, 7.3, 14.6], [-2.99, 2.0, 14.88], [-1.0, 9.64, 15.6], [-1.0, 4.33, 15.88], [-2.99, 11.0, 16.77], [-2.99, 6.26, 16.98], [-1.0, 8.07, 17.76], [-2.99, 2.25, 18.71], [-1.0, 0.44, 19.49], [-1.0, 5.18, 19.7], [-2.99, 10.15, 20.59], [-2.99, 3.82, 20.87], [-1.0, 7.81, 21.59], [-1.0, 1.49, 21.87], [-2.99, 6.45, 22.76], [-2.99, 11.2, 22.98], [-1.0, 9.39, 23.76], [-2.97, 3.56, 24.69], [-0.98, 5.4, 25.52], [-0.98, 0.59, 25.78], [-2.98, 7.3, 26.6], [-2.98, 2.06, 26.86], [-0.99, 9.83, 27.78], [-0.98, 4.28, 27.86], [-3.0, 11.07, 29.03], [-3.0, 6.31, 28.97], [-0.99, 8.01, 29.84], [-10.98, 2.22, 6.61], [-8.99, 0.53, 7.49], [-8.99, 5.28, 7.43], [-10.98, 10.08, 8.61], [-10.98, 4.04, 8.67], [-8.99, 7.88, 9.59], [-8.98, 1.49, 9.86], [-10.98, 6.42, 10.69], [-10.98, 11.21, 10.94], [-8.98, 9.39, 11.76], [-10.98, 3.57, 12.72], [-8.98, 5.38, 13.5], [-8.98, 0.63, 13.71], [-10.98, 7.3, 14.6], [-10.98, 2.0, 14.88], [-8.98, 9.64, 15.6], [-8.98, 4.33, 15.88], [-10.98, 11.0, 16.77], [-10.98, 6.26, 16.98], [-8.98, 8.07, 17.76], [-10.98, 2.25, 18.71], [-8.98, 0.44, 19.49], [-8.98, 5.18, 19.7], [-10.98, 10.15, 20.59], [-10.98, 3.82, 20.87], [-8.98, 7.81, 21.59], [-8.98, 1.49, 21.87], [-10.98, 6.45, 22.76], [-10.98, 11.2, 22.98], [-8.98, 9.39, 23.76], [-10.97, 3.56, 24.69], [-8.97, 5.4, 25.49], [-8.97, 0.6, 25.76], [-10.97, 7.3, 26.6], [-10.97, 2.06, 26.86], [-8.98, 9.84, 27.75], [-8.97, 4.28, 27.82], [-10.96, 11.06, 29.03], [-10.96, 6.31, 28.97], [-8.94, 8.01, 29.79], [-9.98, 5.4, 49.39], [-0.99, 5.39, 46.1], [-9.97, 5.41, 42.85], [-0.99, 5.41, 39.65], [-9.99, 5.35, 36.3], [-0.99, 4.68, 32.69], [-9.98, 11.22, 49.39], [-0.99, 11.21, 46.1], [-9.97, 11.22, 42.85], [-0.99, 11.22, 39.65], [-9.98, 11.28, 36.28], [-1.01, 0.31, 32.72], [-6.98, 2.5, 49.39], [-9.98, 2.48, 46.1], [-6.98, 2.5, 42.85], [-9.97, 2.5, 39.65], [-6.98, 2.5, 35.89], [-9.26, 2.51, 31.48], [-3.99, 5.4, 49.39], [-6.98, 5.39, 46.1], [-3.98, 5.41, 42.85], [-6.98, 5.41, 39.65], [-3.97, 5.35, 36.3], [-6.99, 5.91, 33.05], [-6.98, 8.31, 49.39], [-9.98, 8.3, 46.1], [-6.98, 8.32, 42.85], [-9.97, 8.32, 39.65], [-6.98, 8.31, 36.51], [-10.64, 8.32, 33.32], [-3.99, 11.22, 49.39], [-6.98, 11.21, 46.1], [-3.98, 11.22, 42.85], [-6.98, 11.22, 39.65], [-3.98, 11.28, 36.28], [-6.98, 10.7, 33.06], [-1.0, 2.5, 49.39], [-3.99, 2.48, 46.1], [-0.99, 2.5, 42.85], [-3.98, 2.5, 39.65], [-0.99, 2.5, 36.45], [-4.72, 2.51, 31.49], [-1.0, 8.31, 49.39], [-3.99, 8.3, 46.1], [-0.99, 8.32, 42.85], [-3.98, 8.32, 39.65], [-0.99, 8.31, 36.68], [-3.32, 8.31, 33.32]], "relaxed_positions_A": [[-6.99, 2.22, 6.61], [-5.0, 0.53, 7.49], [-5.0, 5.28, 7.43], [-6.99, 10.08, 8.61], [-6.99, 4.04, 8.67], [-4.99, 7.88, 9.59], [-4.99, 1.49, 9.86], [-6.99, 6.42, 10.69], [-6.99, 11.21, 10.94], [-4.99, 9.39, 11.76], [-6.99, 3.57, 12.72], [-4.99, 5.38, 13.5], [-4.99, 0.63, 13.71], [-6.99, 7.3, 14.6], [-6.99, 2.0, 14.88], [-4.99, 9.64, 15.6], [-4.99, 4.33, 15.88], [-6.99, 11.0, 16.77], [-6.99, 6.26, 16.98], [-4.99, 8.07, 17.76], [-6.99, 2.25, 18.71], [-4.99, 0.44, 19.49], [-4.99, 5.18, 19.7], [-6.99, 10.15, 20.59], [-6.99, 3.82, 20.87], [-4.99, 7.81, 21.59], [-4.99, 1.49, 21.87], [-6.99, 6.45, 22.76], [-6.99, 11.2, 22.98], [-4.99, 9.39, 23.76], [-6.98, 3.56, 24.68], [-4.97, 5.4, 25.49], [-4.98, 0.61, 25.76], [-6.98, 7.29, 26.56], [-6.98, 2.05, 26.86], [-4.98, 9.84, 27.73], [-4.97, 4.29, 27.83], [-6.97, 11.09, 28.97], [-6.98, 6.32, 28.93], [-5.01, 8.04, 29.79], [-3.0, 2.22, 6.61], [-1.01, 0.53, 7.49], [-1.0, 5.28, 7.43], [-2.99, 10.08, 8.61], [-3.0, 4.04, 8.67], [-1.0, 7.88, 9.59], [-1.0, 1.49, 9.86], [-3.0, 6.42, 10.69], [-3.0, 11.21, 10.94], [-1.0, 9.39, 11.76], [-2.99, 3.57, 12.72], [-1.0, 5.38, 13.5], [-1.0, 0.63, 13.71], [-2.99, 7.3, 14.6], [-2.99, 2.0, 14.88], [-1.0, 9.64, 15.6], [-1.0, 4.33, 15.88], [-2.99, 11.0, 16.77], [-2.99, 6.26, 16.98], [-1.0, 8.07, 17.76], [-2.99, 2.25, 18.71], [-1.0, 0.44, 19.49], [-1.0, 5.18, 19.7], [-2.99, 10.15, 20.59], [-2.99, 3.82, 20.87], [-1.0, 7.81, 21.59], [-1.0, 1.49, 21.87], [-2.99, 6.45, 22.76], [-2.99, 11.2, 22.98], [-1.0, 9.39, 23.76], [-2.97, 3.55, 24.69], [-0.99, 5.39, 25.52], [-0.99, 0.59, 25.78], [-2.98, 7.3, 26.6], [-2.98, 2.05, 26.87], [-0.99, 9.83, 27.77], [-0.99, 4.29, 27.87], [-3.0, 11.06, 29.01], [-2.99, 6.33, 28.98], [-0.99, 8.03, 29.84], [-10.98, 2.22, 6.61], [-8.99, 0.53, 7.49], [-8.99, 5.28, 7.43], [-10.98, 10.08, 8.61], [-10.98, 4.04, 8.67], [-8.99, 7.88, 9.59], [-8.98, 1.49, 9.86], [-10.98, 6.42, 10.69], [-10.98, 11.21, 10.94], [-8.98, 9.39, 11.76], [-10.98, 3.57, 12.72], [-8.98, 5.38, 13.5], [-8.98, 0.63, 13.71], [-10.98, 7.3, 14.6], [-10.98, 2.0, 14.88], [-8.98, 9.64, 15.6], [-8.98, 4.33, 15.88], [-10.98, 11.0, 16.77], [-10.98, 6.26, 16.98], [-8.98, 8.07, 17.76], [-10.98, 2.25, 18.71], [-8.98, 0.44, 19.49], [-8.98, 5.18, 19.7], [-10.98, 10.15, 20.59], [-10.98, 3.82, 20.87], [-8.98, 7.81, 21.59], [-8.98, 1.49, 21.87], [-10.98, 6.45, 22.76], [-10.98, 11.2, 22.98], [-8.98, 9.39, 23.76], [-10.98, 3.55, 24.69], [-8.97, 5.4, 25.49], [-8.97, 0.61, 25.76], [-10.97, 7.3, 26.6], [-10.97, 2.05, 26.87], [-8.97, 9.84, 27.73], [-8.97, 4.29, 27.83], [-10.96, 11.06, 29.01], [-10.96, 6.33, 28.98], [-8.94, 8.04, 29.79], [-9.98, 5.4, 49.29], [-1.0, 5.39, 46.0], [-9.97, 5.4, 42.75], [-0.99, 5.4, 39.55], [-9.96, 5.36, 36.26], [-1.0, 4.71, 32.59], [-9.98, 11.22, 49.29], [-1.0, 11.21, 46.0], [-9.97, 11.22, 42.75], [-0.99, 11.22, 39.55], [-9.97, 11.28, 36.26], [-1.01, 0.28, 32.67], [-6.98, 2.49, 49.29], [-9.98, 2.48, 46.0], [-6.98, 2.5, 42.75], [-9.97, 2.5, 39.55], [-6.98, 2.49, 35.89], [-9.26, 2.53, 31.39], [-3.99, 5.4, 49.29], [-6.98, 5.39, 46.0], [-3.99, 5.4, 42.75], [-6.98, 5.4, 39.55], [-4.02, 5.36, 36.26], [-6.98, 5.9, 33.02], [-6.98, 8.31, 49.29], [-9.98, 8.3, 46.0], [-6.98, 8.31, 42.75], [-9.97, 8.31, 39.55], [-6.97, 8.31, 36.48], [-10.63, 8.33, 33.28], [-3.99, 11.22, 49.29], [-6.98, 11.21, 46.0], [-3.99, 11.22, 42.75], [-6.98, 11.22, 39.55], [-3.98, 11.28, 36.26], [-6.98, 10.7, 33.02], [-1.0, 2.49, 49.29], [-3.99, 2.48, 46.0], [-0.99, 2.5, 42.75], [-3.99, 2.5, 39.55], [-0.99, 2.53, 36.39], [-4.73, 2.52, 31.4], [-1.0, 8.31, 49.29], [-3.99, 8.3, 46.0], [-0.99, 8.31, 42.75], [-3.99, 8.31, 39.55], [-0.98, 8.3, 36.63], [-3.32, 8.33, 33.3]], "largest_force_eV_per_A": 0.051}, "notes_on_the_results": {"warnings": ["The joined cell has rearranged, moving an atom of Xe in Xe by 1.9 Å, and another search could end elsewhere."]}, "run_times": ["structure search with the learned potential PET-MAD and D3 (168 atoms): 380 s on 16 vCPUs (AMD EPYC).", "r²SCAN+rVV10 potentials and edges of a bulk crystal in our DFT code, 2 runs (1 to 20 atoms): 4 to 27 s each on 16 vCPUs (AMD EPYC).", "HSE06 band edges of a bulk crystal in our DFT code, 2 runs (1 to 20 atoms): 6 to 43 s each on 16 vCPUs (AMD EPYC).", "r²SCAN+rVV10 relaxation of a slab in our DFT code, 3 runs (48 to 168 atoms): 84 to 941 s each on 16 vCPUs (Intel Xeon).", "r²SCAN+rVV10 single point of a slab in our DFT code, 3 runs (48 to 168 atoms): 28 to 302 s each on 16 vCPUs (Intel Xeon)."]}